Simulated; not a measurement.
{"reaction": "Sb(N(CH3)2)3 + N2H4 → Sb(N(CH3)2)2(NH2NH) + HN(CH3)2", "what": "Protolysis in the gas: the NH2NH of N2H4 takes the place of N(CH3)2 on Sb, and that leaves with its H.", "about": "One reaction of two uncharged molecules in the gas. The first is a precursor for atomic layer or chemical vapour deposition, a fragment of one or the product of its earlier exchanges, and the other a co-reactant, etchant, by-product or radical that it may meet. Such reactions run where doses overlap, and are only analogues of those on a surface. The reaction was listed by rule, so the same pair may react faster in another way, and its molecules may never have been made. Each is taken as a monomer, though some, such as BH3 and many of Al's, dimerise. Formulas show which atoms are joined, and no multiple bonds.", "method": {"program": "PySCF 2.15.1, in Gaussian basis sets with density fitting. Elements beyond Kr have scalar-relativistic core potentials, and lighter ones no relativity.", "search": "The learned potential OrbMol-v2 searched each molecule's shapes, conformers and spins. It sought the path from random guesses with the bonds half made, and by drawing the free molecules together, and followed each saddle down on both sides. Isomers of one complex are taken to interconvert freely.", "structures": "The lowest few forms of each molecule and the lowest path's saddles were relaxed in ωB97X-D3(BJ), in def2-TZVP with def2-SVP on C and H. So were that path's intermediates, and the reactants' complex and the deepest one where the potential binds them by over 34 kJ/mol, in one whole spin. That functional also gave the harmonic vibrations (by finite differences), the dipoles, the Mayer bond orders and the Hirshfeld charges, whose free atoms are spherical, spin-restricted Hartree–Fock ones.", "energies": "Single points on those structures in def2-TZVPD, with no counterpoise correction. ωB97M-V is the main method, and each molecule has the spin that is lowest in it. Open shells are unrestricted, and so is a singlet saddle, pair's complex or molecule with a partly filled d shell, where ωB97X-D3(BJ) finds that lower. Those states were tested for stability only in that functional, from which the others start. The d⁰ molecules of Cr, Ru and Os were tested too, unless a doubt says otherwise, but are taken as open shells only where all four functionals prefer that by 8 kJ/mol or more, since exact exchange favours it. Other singlet molecules are restricted and untested. r²SCAN has no exact exchange, and usually puts barriers too low. Spin–orbit coupling is left out, but for the levels of free O, OH and halogen atoms, which are from separate first-order PBE0 runs in our DFT code.", "thermal_terms": "Ideal gases at 1 bar, of rigid rotors with unscaled harmonic vibrations, each in one conformer. The entropy of modes under about 100 cm⁻¹ is damped by Grimme's formula. All the methods share these terms.", "rates": "Transition-state theory from the free reactants over each saddle, with Eckart's tunnelling. That is in series with their meeting, as hard spheres 5 Å across, and with the products' parting, by detailed balance with such a meeting (or for a single product, with its falling apart at kT/h). They're forward rates, in the limit of high pressure, with any complex in a steady state. An error of 10 kJ/mol changes one eightfold at 300 °C. The shared entropies' error can be tenfold too, and isn't in the spread."}, "known_errors": ["Against measurements on small molecules, ωB97M-V missed three of our five marks. Its reaction enthalpies are off by 7 kJ/mol on average (8%) in 27 cases with no transition metal, which passed, and by 20 (24%) in 14 with one, which missed. Its 16 rates of abstraction are off threefold on average, which passed. Its 12 other rates are off twentyfold, and their changes between like cases by 106%, which missed. The worst are its only two of transition metals: Ti(NMe2)4 with NH3 is ten million times too slow, for no known reason, and Fe(CO)4 with H2, which changes spin, 20,000 times too fast. Its 20 activation energies are off by 7 kJ/mol (42%), which missed. In that order CCSD(T), which lacks that Ti case, is off by 6%, 16%, elevenfold, eightfold and 21%. Four more cases have no calculated rate. Nearly all the rates are of silanes and germanes, and none is of Mo, W, Ru, Rh or Ir, nor of an exchange between centres, a silylation, an addition to an oxo or a transfer of O.", "In 47 random cases with a rate, most of them small, a separate search from other random starts gave one over ten times higher in 1 (2%), by 300,000 times, and over ten times lower in 2.", "DFT refines only the potential's lowest saddle for a stage, unless that fails. "], "molecules": {"Sb(N(CH3)2)3": {"spin": "singlet", "reacting_bonds": ["Sb–N 2.01 Å, order 0.89"], "charges_e": ["Sb +0.45"], "dipole_D": 0.31, "symmetry_number": 1}, "N2H4": {"spin": "singlet", "reacting_bonds": ["H–N 1.02 Å, order 0.99"], "dipole_D": 2.04, "symmetry_number": 2}, "Sb(N(CH3)2)2(NH2NH)": {"spin": "singlet", "reacting_bonds": ["Sb–N 2.02 Å, order 0.93; summed over that group's 2 donor atoms, 0.98"], "charges_e": ["Sb +0.46"], "dipole_D": 1.32, "symmetry_number": 1}, "HN(CH3)2": {"spin": "singlet", "reacting_bonds": ["H–N 1.01 Å, order 0.98"], "dipole_D": 1.07, "symmetry_number": 1}}, "reaction_enthalpy_at_298_K_kJ_mol": {"ωB97M-V": 0.4, "PW6B95-D3(BJ)": 2.8, "PBE0-D3(BJ)": 1.3, "r²SCAN-D4": -0.8, "range": "3.6 kJ/mol, of values near zero", "signs": "too near zero to tell"}, "of_which_zero_point_kJ_mol": -0.5, "reaction_entropy_at_298_K_J_mol_K": 17.0, "ωB97M-V_reaction_free_energy_at_1_bar_kJ_mol": {"100 °C": -6.0, "200 °C": -7.7, "300 °C": -9.4, "400 °C": -11.2}, "paths": [{"whole_spin": "singlet", "tries": 216, "path": "The lowest found. A lower one may exist.", "stages": [{"saddle_between": "the reactants' complex and the products' complex, by descents on the potential, whose saddle is like this one", "imaginary_mode_cm-1": "1093i", "enthalpy_over_the_free_reactants_at_298_K_kJ_mol": {"ωB97M-V": 61.6, "PW6B95-D3(BJ)": 61.0, "PBE0-D3(BJ)": 51.0, "r²SCAN-D4": 43.5, "range": "18.1 kJ/mol, 33% of their mean size", "signs": "agree"}, "of_which_zero_point_kJ_mol": -4.2, "entropy_at_298_K_J_mol_K": -180.9, "parting": ["Sb–N 2.18 Å, order 0.64", "H–N 1.39 Å, order 0.41"], "forming": ["Sb–N 2.45 Å, order 0.40; summed over that group's 2 donor atoms, 0.43", "H–N 1.20 Å, order 0.57"], "charge_on_the_first_reactants_atoms_e": 0.12, "structure_Å": "Sb 0.00 0.00 0.00; C 0.99 -3.01 -0.08; H 2.06 -3.27 -0.23; H 0.51 -2.93 -1.07; H 0.52 -3.86 0.45; N 0.82 -1.77 0.64; C 1.38 -1.80 1.97; H 1.19 -0.85 2.49; H 2.47 -1.97 1.97; H 0.93 -2.61 2.59; C 1.86 -0.71 -2.42; H 0.92 -1.12 -2.80; H 2.43 -1.53 -1.95; H 2.45 -0.31 -3.26; N 1.59 0.34 -1.45; C 2.81 0.81 -0.78; H 3.25 0.00 -0.18; H 3.56 1.13 -1.53; H 2.57 1.66 -0.13; C -1.77 -0.42 -2.46; H -2.14 -1.20 -3.14; H -2.63 0.25 -2.23; H -1.02 0.17 -3.01; N -1.18 -1.04 -1.28; C -2.11 -1.95 -0.64; H -1.66 -2.36 0.28; H -3.07 -1.47 -0.37; H -2.34 -2.80 -1.31; N 0.19 2.99 -0.61; H -0.53 3.27 0.06; H 0.44 3.82 -1.15; N -0.28 1.94 -1.46; H 0.86 1.23 -1.81; H -1.09 2.24 -2.01"}], "lowest_complexes_found": [{"what": "the products' complex", "enthalpy_over_the_free_reactants_at_298_K_kJ_mol": {"ωB97M-V": -25.3, "PW6B95-D3(BJ)": -21.5, "PBE0-D3(BJ)": -26.5, "r²SCAN-D4": -28.2, "range": "6.7 kJ/mol, 26% of their mean size", "signs": "agree"}, "entropy_at_298_K_J_mol_K": -144.2, "parting": ["Sb–N 2.76 Å, order 0.12", "H–N 2.78 Å, order 0.00"], "forming": ["Sb–N 2.05 Å, order 0.92; summed over that group's 2 donor atoms, 0.97", "H–N 1.01 Å, order 0.96"], "charge_on_the_first_reactants_atoms_e": 0.06}]}], "rates": {"°C": [100, 200, 300, 400], "log10_rate_constant_cm3_per_molecule_and_s": {"ωB97M-V": [-24.1, -22.2, -20.9, -19.9], "PW6B95-D3(BJ)": [-24.0, -22.1, -20.8, -19.8], "PBE0-D3(BJ)": [-22.6, -21.0, -19.9, -19.1], "r²SCAN-D4": [-21.6, -20.2, -19.2, -18.5], "range": [2.5, 2.0, 1.7, 1.4]}, "ωB97M-V_log10_chance_per_collision": [-14.7, -12.8, -11.6, -10.6], "ωB97M-V_limited_at_300_°C_by": "a saddle", "ωB97M-V_tunnelling_factor_at_the_highest_saddle": [2.3, 1.7, 1.4, 1.3]}, "doubts": ["Some of these results are doubtful; see the notes after them."], "notes_on_the_results": {"doubts": ["On the potential the singlet saddle's descent towards the products stops in a strained form, about 22 kJ/mol over them. The way between the two wasn't sought, so the barrier may be higher."]}, "run_times": ["search over shapes, conformers and spins, with the learned potential OrbMol-v2 (28 atoms): 161 s on 16 vCPUs (AMD EPYC).", "ωB97X-D3(BJ) relaxations and vibrations, and single points in four functionals, in PySCF, 2 runs (24 to 28 atoms): 1,774 to 1,837 s each on 16 vCPUs (AMD EPYC, Intel Xeon).", "search over shapes, conformers and spins, with the learned potential OrbMol-v2, 3 runs (6 to 24 atoms): 16 to 169 s each on 4 vCPUs (AMD EPYC).", "ωB97X-D3(BJ) relaxations and vibrations, and single points in four functionals, in PySCF, 2 runs (6 to 10 atoms): 35 to 95 s each on 4 vCPUs (AMD EPYC).", "search for a reaction's path, with the learned potential OrbMol-v2, 2 runs (34 atoms): 1,610 to 1,662 s each on 16 vCPUs (Intel Xeon).", "ωB97X-D3(BJ) saddle search and vibrations, and single points in four functionals, in PySCF (34 atoms): 4,529 s on 16 vCPUs (AMD EPYC).", "ωB97X-D3(BJ) relaxation of a complex, its vibrations, and single points in four functionals, in PySCF (34 atoms): 6,264 s on 16 vCPUs (AMD EPYC)."]}